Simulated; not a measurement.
{"material": "amorphous Si₉₅Mg₅ oxynitride with 15% N", "family": "silicate, aluminate and oxynitride glasses", "design": {"Al": 0, "Mg": 5, "Sr": 0, "La": 0, "Y": 0, "Sc": 0, "Ta": 0, "Ti": 0, "nitrogen": 15}, "nominal_atomic_percent": {"Si": 33.76, "Mg": 1.78, "O": 54.79, "N": 9.67}, "method": "One small cell of this glass, which a learned potential quenched from the melt. r²SCAN in the DFT code relaxed the atoms without spin, in a cell whose volume the potential had set, and HSE06 was run on the result. A gap lies between a cell's highest filled and lowest empty levels at Γ, so tail and defect states count. The formation energy is from the elements' crystals and O₂ and N₂ molecules, with no correction. The quench is many orders of magnitude faster than any real melt's, and the glass has no hydrogen or pores, so a deposited film may be denser or lighter. This composition may crystallise, unmix or lose nitrogen when it is really melted.", "check_against_measurements": "None of these values has been checked against measurements.", "atoms_in_the_cell": {"Mg": 1, "N": 8, "O": 45, "Si": 28}, "shows_crystalline_order": false, "formation_energy_ev_per_atom": -2.552, "r2scan_gap_ev": 3.249, "hse06_gap_ev": 4.175, "relaxation": {"converged": true, "steps": 5, "energy_change_ev": -0.112, "largest_force_left_ev_per_angstrom": 0.046}, "structure_from_the_learned_potential": {"cubic_cell_side_angstrom": 10.442, "positions_angstrom": {"Mg": [[3.555, 9.941, 1.554]], "N": [[8.893, 10.366, 5.695], [3.57, 5.89, 3.982], [6.132, 3.759, 6.299], [2.856, 3.128, 9.857], [3.8, 4.601, 7.753], [9.434, 2.621, 2.637], [6.982, 1.075, 6.677], [7.909, 5.912, 5.785]], "O": [[0.966, 10.021, 5.322], [2.057, 5.523, 5.991], [8.261, 8.799, 10.037], [8.709, 6.602, 0.846], [3.104, 3.37, 5.047], [8.945, 0.04, 8.341], [9.413, 2.44, 7.085], [6.292, 6.315, 3.545], [9.007, 6.133, 3.359], [6.689, 2.446, 1.792], [1.383, 2.502, 1.556], [5.143, 4.561, 10.151], [2.619, 8.187, 4.953], [1.844, 2.923, 7.315], [6.137, 6.074, 7.792], [4.074, 7.049, 6.567], [0.14, 3.6, 9.056], [2.667, 9.69, 10.385], [0.255, 9.99, 0.925], [0.407, 8.965, 9.037], [1.967, 9.49, 2.825], [4.47, 1.615, 6.371], [10.02, 7.73, 5.523], [5.339, 2.433, 8.608], [8.928, 7.659, 7.784], [1.204, 4.146, 3.61], [0.105, 4.895, 1.49], [4.907, 2.2, 3.711], [0.474, 7.457, 1.971], [4.394, 6.272, 1.507], [10.121, 5.302, 7.045], [3.21, 0.492, 4.461], [3.998, 1.642, 1.34], [7.252, 8.534, 2.024], [4.744, 8.268, 3.037], [7.403, 1.417, 3.926], [1.108, 1.1, 9.243], [6.328, 7.05, 0.053], [7.401, 4.06, 3.723], [8.061, 4.417, 8.175], [9.827, 9.319, 3.395], [3.398, 3.927, 2.212], [5.487, 0.018, 2.213], [4.1, 6.768, 9.268], [6.55, 9.537, 4.493]], "Si": [[2.659, 4.128, 6.613], [1.186, 10.071, 9.98], [4.33, 3.62, 9.087], [7.661, 5.586, 4.119], [9.286, 6.654, 6.527], [0.303, 3.497, 2.343], [7.631, 7.761, 0.624], [5.84, 2.315, 7.013], [2.249, 9.651, 4.457], [7.358, 0.376, 5.129], [1.464, 2.644, 8.922], [7.87, 2.689, 2.994], [3.93, 1.861, 4.917], [2.876, 2.843, 1.093], [8.669, 0.969, 7.066], [3.039, 6.712, 5.39], [9.247, 8.929, 8.758], [5.382, 1.666, 2.261], [2.78, 4.415, 3.625], [6.128, 9.151, 2.982], [4.792, 6.608, 3.021], [5.006, 6.158, 0.036], [4.54, 6.161, 7.813], [9.816, 6.24, 1.948], [9.566, 3.938, 7.819], [0.46, 9.064, 2.213], [7.017, 4.951, 6.972], [9.979, 9.294, 5.027]]}}, "structure_relaxed_by_dft": {"cubic_cell_side_angstrom": 10.442, "positions_angstrom": {"Mg": [[3.542, 9.956, 1.546]], "N": [[8.889, 10.378, 5.694], [3.591, 5.878, 3.97], [6.14, 3.758, 6.302], [2.866, 3.128, 9.853], [3.812, 4.609, 7.746], [9.422, 2.597, 2.606], [6.993, 1.095, 6.672], [7.911, 5.911, 5.798]], "O": [[0.959, 10.007, 5.35], [2.078, 5.491, 5.957], [8.265, 8.825, 10.047], [8.713, 6.605, 0.843], [3.114, 3.354, 5.058], [8.957, 0.048, 8.336], [9.405, 2.454, 7.111], [6.312, 6.311, 3.524], [9.008, 6.12, 3.354], [6.662, 2.455, 1.79], [1.386, 2.514, 1.512], [5.144, 4.574, 10.123], [2.602, 8.16, 4.938], [1.844, 2.924, 7.323], [6.135, 6.073, 7.808], [4.085, 7.05, 6.549], [0.143, 3.623, 9.072], [2.658, 9.712, 10.384], [0.248, 10.013, 0.941], [0.403, 8.97, 9.063], [1.952, 9.501, 2.835], [4.468, 1.602, 6.388], [10.023, 7.728, 5.526], [5.329, 2.429, 8.606], [8.931, 7.674, 7.797], [1.214, 4.114, 3.583], [0.12, 4.899, 1.484], [4.893, 2.174, 3.721], [0.461, 7.471, 1.977], [4.398, 6.267, 1.483], [10.136, 5.32, 7.061], [3.199, 0.474, 4.483], [3.988, 1.627, 1.347], [7.252, 8.546, 2.016], [4.758, 8.252, 3.023], [7.373, 1.402, 3.908], [1.089, 1.112, 9.254], [6.341, 7.058, 0.039], [7.405, 4.047, 3.729], [8.062, 4.441, 8.175], [9.821, 9.323, 3.41], [3.432, 3.904, 2.222], [5.467, 0.006, 2.22], [4.103, 6.796, 9.259], [6.55, 9.53, 4.497]], "Si": [[2.671, 4.118, 6.626], [1.175, 10.078, 9.994], [4.336, 3.616, 9.074], [7.676, 5.568, 4.128], [9.279, 6.664, 6.541], [0.282, 3.478, 2.311], [7.641, 7.767, 0.622], [5.842, 2.322, 7.018], [2.225, 9.638, 4.467], [7.352, 0.382, 5.137], [1.45, 2.651, 8.935], [7.865, 2.678, 2.986], [3.931, 1.84, 4.938], [2.888, 2.844, 1.087], [8.673, 0.985, 7.068], [3.049, 6.691, 5.379], [9.247, 8.947, 8.766], [5.376, 1.656, 2.269], [2.784, 4.401, 3.621], [6.134, 9.155, 2.989], [4.817, 6.591, 2.997], [5.019, 6.166, 0.005], [4.542, 6.175, 7.815], [9.818, 6.242, 1.949], [9.559, 3.955, 7.837], [0.438, 9.073, 2.219], [7.011, 4.95, 6.978], [9.967, 9.298, 5.038]]}}, "run_times": ["a learned potential's quench at 7 K/ps in LAMMPS, 4 melts to a run, 4 runs (397 to 402 atoms): 2,982 to 3,090 s each on 4 vCPUs (AMD EPYC).", "a learned potential's quench of 6 small cells in LAMMPS (82 atoms): 160 s on 4 vCPUs (AMD EPYC).", "r²SCAN relaxation, 6 runs (81 to 82 atoms): 17 to 96 s each on 16 vCPUs (AMD EPYC, Intel Xeon).", "r²SCAN single point, 6 runs (81 to 82 atoms): 6 to 12 s each on 16 vCPUs (AMD EPYC, Intel Xeon).", "HSE06 single point, 6 runs (81 to 82 atoms): 15 to 27 s each on 16 vCPUs (AMD EPYC, Intel Xeon)."]}